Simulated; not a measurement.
{"formula": "Zr5Mn4Rh", "space_group": "P4/mmm", "property": "Bader charges", "method": {"name": "r²SCAN, with Bader's analysis of the density", "program": "our DFT code", "known_error": "In our tests on over 100 crystals, our DFT code's and VASP's mean charges of an element differed by 0.01 e in the median, and by about 0.3 e at most, in perchlorates, where our DFT code's match a calculation with all the electrons."}, "notes": ["Sites are numbered by element in the order of the structure's list, and are given only where an element's atoms differ by 0.05 e or more.", "A Bader charge is not an oxidation state: in a salt it's usually smaller, and in an alloy it also counts how the atoms share the space.", "Our own script averages the atoms' charges, and gives any maximum of the density on a bond between two like atoms of a non-metal or metalloid to those atoms.", "Electrons between the atoms, as in an electride, count as an atom's unless the density has a maximum there.", "The remaining notes are on the crystal's structure and ground state.", "r²SCAN can give a metal moments that are too large, or that the real one lacks, and can choose the wrong order.", "r²SCAN's large moments on Mn made several metals' volumes over 5% too large in our tests."], "caution": "The crystal's structure or ground state is in some doubt; see the notes after the results.", "structure": {"cell": {"a": 3.235, "c": 17.837}, "sites": [["Zr", "1a", 0, 0, 0], ["Zr", "2g", 0, 0, 0.2057], ["Zr", "2g", 0, 0, 0.4064], ["Mn", "2h", 0.5, 0.5, 0.1015], ["Mn", "2h", 0.5, 0.5, 0.3093], ["Rh", "1d", 0.5, 0.5, 0.5]], "relaxed_in": "r²SCAN", "starting_structure": "a guess, made by putting other elements into a known structure and scaling its cell"}, "values": {"mean_charges_e": {"Zr": 1.03, "Mn": -0.89, "Rh": -1.62}, "charges_of_unlike_sites_e": {"Zr1": 0.89, "Zr2": 0.92, "Zr3": 1.22}, "mean_basin_volumes_Å3": {"Zr": 16.7, "Mn": 20.2, "Rh": 22.1}}, "ground_state": {"method": "r²SCAN", "program": "our DFT code", "energy_above_hull_meV_per_atom": 106, "magnetic_order": "antiferromagnetic", "kind_of_order_is_decided_in_this_method": false}, "notes_on_the_results": {"notes": ["The remaining notes are on the crystal's structure and ground state.", "The magnetic order is undecided, since the lowest states are too close to rank with confidence."]}, "run_times": {"this_property": ["Our DFT code, r²SCAN single point with Bader charges (20 atoms, 242 k-points, spin-polarised): 63 s on 16 vCPUs (AMD EPYC)."]}}